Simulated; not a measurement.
{"material": "P-3m1 MgO₂H₂(0001) on Fm-3m MnSe(100)", "family": "junctions of semiconductors and insulators", "design": {"substrate": "MnSe", "film": "MgO2H2", "fit": 1}, "method": "One abrupt interface between two stoichiometric slabs in vacuum, at 0 K, with the film strained to the substrate. Indices are on the axes of each space group's standard setting. Each crystal was relaxed beforehand in r²SCAN+rVV10 in VASP. The learned potential PET-MAD ranked its faces and endings, and with D3 chose the arrangement, and but for magnetic metals and some other magnets set the film's thinning and inner displacements and each slab's far face, which DFT holds as they are. r²SCAN+rVV10 in our DFT code (PAW, 480 eV, dipole correction) relaxed up to 6 Å on each side of the interface, and the same atoms of each slab alone, for up to three pairs of endings. The values are those of the pair with the highest work of separation less the cost of its two cuts, which is the potential's less what the bare slabs gain in DFT. Band edges are those of the unstrained bulk crystals in HSE06, plus any spin–orbit shift from r²SCAN in VASP, lined up by the atoms' potentials in each slab's middle, and followed to the interface along any field there.", "check_against_measurements": {"summary": "The valence offsets were compared with published measurements on 103 pairs, whatever face was measured, and the conduction offsets on 40, many of them derived from measured gaps. They were 0.91 and 0.93 eV off (root mean square). Half of the valence offsets were within 0.38 eV, but 19 missed by over 1 eV, and the worst by 3.9 eV. Sorted afterwards, those with a face that is said to be made neutral by a partly filled plane, or with a warning of a field, did no better than predicting no change, and those with a gap of over 6 eV were about 1.2 eV off. The work and the dipole are unchecked. About a fifth of the library was added after this comparison: most of its magnets, ordered alloys and semimetals, every crystal of over 24 atoms, and those with Pr, Nd or a noble gas.", "properties": {"valence offset": {"bar": "missed, with a mean error in a change of 0.92 eV, against a bar of 0.35 and 1.76 for predicting no change", "least_change_taken_as_resolved": "0.95 eV"}, "conduction offset": {"bar": "missed, with a mean error in a change of 0.70 eV, against a bar of 0.35 and 1.42 for predicting no change", "least_change_taken_as_resolved": "0.95 eV"}}}, "known_limit": "Our DFT code often warns that a k-mesh, which is shifted off Γ, lacks the crystal's symmetry. For 107 bulk crystals with that warning, the HSE06 gaps were within 0.1 eV of VASP's. Its effect on the slabs is untested.", "warnings": ["HSE06 can miss a magnet's gap by over 1 eV. It makes those of iron(III)'s and chromium(III)'s oxides too wide, and those of manganese(II)'s compounds too narrow.", "Nothing tests how far the two crystals would react in time, or whether this interface could be grown. Other faces, endings or oxygen contents can give very different values."], "substrate": {"formula": "MnSe", "space_group": "Fm-3m", "lattice_lengths_A": [5.398, 5.398, 5.398], "face": "(100)", "cells_in_the_ending": 1, "outer_planes_before_relaxing": "Mn₂Se₂, Mn₂Se₂ at 2.7 Å", "on_the_relaxed_bare_face": "each element's outermost atom lies at a depth of 0.0 Å for Se and 0.3 Å for Mn", "space_group_note": "The group is that without the spins. The cell was relaxed in a magnetic order of lower symmetry.", "hse06_gap_eV": 2.2, "r2scan_rvv10_gap_without_spin_orbit_coupling_eV": 1.45, "spin_orbit_coupling_included": true, "bare_ionisation_energy_eV": 4.95, "bare_electron_affinity_eV": 2.76}, "film": {"formula": "MgO2H2", "space_group": "P-3m1", "lattice_lengths_A": [3.12, 3.12, 4.574], "face": "(0001)", "cells_in_the_ending": 1, "outer_planes_before_relaxing": "H, O at 1.0 Å, Mg at 2.0 Å", "on_the_relaxed_bare_face": "each element's outermost atom lies at a depth of 0.0 Å for H, 1.0 Å for O and 2.0 Å for Mg", "note": "The lattice lengths are the unstrained crystal's, and the bare levels the strained film's.", "hse06_gap_eV": 6.54, "r2scan_rvv10_gap_without_spin_orbit_coupling_eV": 5.34, "spin_orbit_coupling_included": false, "bare_ionisation_energy_eV": 5.58, "bare_electron_affinity_eV": -0.96}, "fit": "10 cells of MgO₂H₂(0001) on 3 of MnSe(100), with [5-4-10] along [01-3], in 87.4 Å² and 308 atoms; the film is strained by +3.8% and −0.1% in the plane and −0.4% along its normal", "values": {"valence_offset_eV": -0.97, "conduction_offset_eV": 3.37, "work_of_separation_J_per_m2": 0.31, "shortest_distance_across_A": 2.66, "interface_dipole_eV": -0.34, "alignment": "straddling (type I), with the lower conduction edge in MnSe and the higher valence edge in MnSe"}, "standard_errors": {}, "definitions": {"valence_offset_eV": "The film's valence edge less the substrate's.", "conduction_offset_eV": "The film's conduction edge less the substrate's.", "work_of_separation_J_per_m2": "The energy to part the interface into two relaxed slabs, with the film still strained.", "shortest_distance_across_A": "The shortest distance between an atom of the substrate and one of the film.", "interface_dipole_eV": "How far joining raises the film's levels against the substrate's, from where a common vacuum level puts them."}, "search": ["the learned potential PET-MAD, with D3's dispersion, relaxed 32 placings, and has a work of separation of 0.37 J/m² for this one", "MnSe ends, before relaxing and in one cell of its face, in Mn₂Se₂, Mn₂Se₂ at 2.7 Å", "MgO₂H₂ ends, before relaxing and in one cell of its face, in H, O at 1.0 Å, Mg at 2.0 Å", "the potential has no spin, and was given Mg in place of Mn"], "other_endings": [], "bonding": "shortest distance across 2.66 Å (H–Se, the film's atom first); contacts within 1.17 times their covalent radii and 0.7 Å of both atoms' shortest: none", "magnetism": ["bulk MnSe is antiferromagnetic, with 4.4 µB on Mn, which came lowest from 3 collinear starts in VASP's r²SCAN before it was relaxed, by 59 meV for each magnetic atom; longer and non-collinear orders weren't tried, and the real crystal's may differ", "in our DFT code's spheres, which differ from VASP's, its magnetic atoms nearest the interface have 4.3 µB on Mn, against 4.3 µB on Mn at the bare face; inside the slab they have 4.4 µB on Mn", "MnSe's cells are counted as magnetic ones, and its slab's moments needn't cancel", "MnSe's spin–orbit shifts are for one arbitrary direction of its spins", "with spins started as in the bulk, the joined cell has 0.0 µB, and its parts 0.0"], "moments_of_the_structures_atoms_bohr_magnetons": [4.36, 0.02, -4.36, -0.02, 4.38, -0.01, -4.38, 0.01, 4.36, 0.0, -4.36, -0.0, 4.35, -0.0, -4.35, 0.0, 4.35, -0.0, -4.35, -0.0, 4.35, 0.0, -4.35, -0.0, 4.36, -0.0, -4.36, 0.0, 4.37, 0.01, -4.37, -0.01, 4.34, -0.02, -4.34, 0.02, 4.36, 0.02, -4.36, -0.02, 4.38, -0.01, -4.38, 0.01, 4.36, 0.0, -4.36, -0.0, 4.35, -0.0, -4.35, 0.0, 4.35, 0.0, -4.35, 0.0, 4.35, 0.0, -4.35, -0.0, 4.36, -0.0, -4.36, 0.0, 4.37, 0.01, -4.37, -0.01, 4.34, -0.02, -4.34, 0.02, 4.36, 0.02, -4.36, -0.02, 4.38, -0.01, -4.38, 0.01, 4.36, 0.0, -4.36, -0.0, 4.35, -0.0, -4.35, 0.0, 4.35, 0.0, -4.35, -0.0, 4.35, 0.0, -4.35, -0.0, 4.36, -0.0, -4.36, 0.0, 4.37, 0.01, -4.37, -0.01, 4.34, -0.02, -4.34, 0.02, 0.0, -0.0, -0.0, -0.0, 0.0, 0.0, 0.0, -0.0, -0.0, 0.0, 0.0, 0.0, 0.0, -0.0, -0.0, -0.0, -0.0, -0.0, 0.0, 0.0, 0.0, -0.0, -0.0, -0.0, 0.0, 0.0, -0.0, -0.0, -0.0, 0.0, 0.0, -0.0, -0.0, 0.0, 0.0, 0.0, 0.0, 0.0, -0.0, -0.0, 0.0, -0.0, 0.0, -0.0, 0.0, 0.0, 0.0, -0.0, -0.0, 0.0, 0.0, 0.0, 0.0, -0.0, 0.0, 0.0, 0.0, 0.0, 0.0, 0.0, 0.0, -0.0, -0.0, -0.0, 0.0, 0.0, 0.0, -0.0, -0.0, 0.0, 0.0, 0.0, 0.0, 0.0, 0.0, 0.0, 0.0, 0.0, -0.0, -0.0, 0.0, -0.0, -0.0, -0.0, 0.0, 0.0, -0.0, -0.0, -0.0, 0.0, 0.0, -0.0, -0.0, -0.0, 0.0, -0.0, 0.0, 0.0, 0.0, 0.0, 0.0, -0.0, 0.0, -0.0, 0.0, 0.0, 0.0, 0.0, -0.0, 0.0, 0.0, 0.0, -0.0, -0.0, -0.0, -0.0, -0.0, -0.0, 0.0, -0.0, 0.0, -0.0, 0.0, -0.0, 0.0, 0.0, 0.0, 0.0, -0.0, 0.0, 0.0, 0.0, 0.0, -0.0, -0.0, -0.0, -0.0, -0.0, 0.0, 0.0, 0.0, -0.0, 0.0, -0.0, 0.0, 0.0, -0.0, 0.0, -0.0, 0.0, 0.0, 0.0, 0.0, -0.0, -0.0, -0.0, -0.0, -0.0, -0.0, -0.0, 0.0, -0.0, -0.0, -0.0, 0.0, 0.0, -0.0, -0.0, -0.0, 0.0, 0.0, 0.0, 0.0, 0.0, -0.0, 0.0, -0.0, -0.0, -0.0, -0.0, 0.0, -0.0, 0.0, -0.0, 0.0, 0.0, 0.0, 0.0, -0.0, 0.0, 0.0, 0.0, -0.0, 0.0, 0.0, 0.0, 0.0, 0.0, -0.0, 0.0], "structure": {"cell_A": [[3.82, 7.63, 0.0], [-7.639, 7.63, 0.0], [0.0, 0.0, 56.0]], "symbols": "Mn Se Mn Se Mn Se Mn Se Mn Se Mn Se Mn Se Mn Se Mn Se Mn Se Mn Se Mn Se Mn Se Mn Se Mn Se Mn Se Mn Se Mn Se Mn Se Mn Se Mn Se Mn Se Mn Se Mn Se Mn Se Mn Se Mn Se Mn Se Mn Se Mn Se Mn Se Mn Se Mn Se Mn Se Mn Se Mn Se Mn Se Mn Se Mn Se Mn Se Mn Se Mn Se Mn Se Mn Se Mn Se Mn Se Mn Se Mn Se Mn Se Mn Se Mn Se Mn Se Mn Se Mn Se H O Mg O H H O Mg O H H O Mg O H H O Mg O H H O Mg O H H O Mg O H H O Mg O H H O Mg O H H O Mg O H H O Mg O H H O Mg O H H O Mg O H H O Mg O H H O Mg O H H O Mg O H H O Mg O H H O Mg O H H O Mg O H H O Mg O H H O Mg O H H O Mg O H H O Mg O H H O Mg O H H O Mg O H H O Mg O H H O Mg O H H O Mg O H H O Mg O H H O Mg O H H O Mg O H H O Mg O H H O Mg O H H O Mg O H H O Mg O H H O Mg O H H O Mg O H H O Mg O H H O Mg O H H O Mg O H H O Mg O H", "substrate_atoms": 108, "positions_from_the_learned_potential_A": [[-3.82, 15.24, 7.22], [-1.91, 9.51, 6.99], [-3.82, 11.42, 7.22], [-1.91, 13.32, 6.99], [-1.91, 9.51, 9.74], [-3.82, 11.42, 9.85], [-1.91, 13.33, 9.74], [-3.82, 15.23, 9.85], [-3.82, 11.42, 12.56], [-1.91, 13.32, 12.56], [-3.82, 15.23, 12.56], [-1.91, 9.51, 12.56], [-1.91, 13.33, 15.26], [-3.82, 15.24, 15.26], [-1.91, 9.51, 15.26], [-3.82, 11.42, 15.26], [-3.82, 15.24, 17.96], [-1.91, 9.52, 17.96], [-3.82, 11.43, 17.96], [-1.91, 13.33, 17.96], [-1.91, 9.52, 20.66], [-3.82, 11.43, 20.66], [-1.91, 13.34, 20.66], [-3.82, 15.25, 20.66], [-3.82, 11.44, 23.36], [-1.91, 13.34, 23.36], [-3.82, 15.25, 23.36], [-1.91, 9.53, 23.36], [-1.91, 13.35, 26.14], [-3.82, 15.25, 26.08], [-1.91, 9.53, 26.14], [-3.82, 11.44, 26.08], [-3.81, 7.62, 28.68], [-1.91, 9.54, 28.96], [-0.0, 11.45, 28.68], [-1.91, 13.35, 28.95], [-0.0, 7.61, 7.22], [-5.73, 9.51, 6.99], [-0.0, 3.79, 7.22], [1.91, 5.69, 6.99], [-5.73, 9.51, 9.74], [-0.0, 3.79, 9.85], [1.91, 5.7, 9.74], [-0.0, 7.6, 9.85], [0.0, 3.79, 12.56], [1.91, 5.7, 12.56], [0.0, 7.6, 12.56], [-5.73, 9.51, 12.56], [1.91, 5.7, 15.26], [0.0, 7.61, 15.26], [-5.73, 9.51, 15.26], [0.0, 3.79, 15.26], [-0.0, 7.61, 17.96], [-5.73, 9.52, 17.96], [0.0, 3.8, 17.96], [1.91, 5.7, 17.96], [-5.73, 9.52, 20.66], [0.0, 3.8, 20.66], [1.91, 5.71, 20.66], [-0.0, 7.62, 20.66], [-0.0, 3.81, 23.36], [1.91, 5.71, 23.36], [-0.0, 7.62, 23.36], [-5.73, 9.53, 23.36], [1.91, 5.72, 26.14], [0.0, 7.62, 26.08], [-5.73, 9.53, 26.14], [0.0, 3.81, 26.08], [3.82, 7.63, 28.68], [-5.72, 9.52, 28.95], [-3.83, 11.44, 28.68], [1.9, 5.72, 28.96], [-3.82, 7.61, 7.22], [1.91, 9.51, 6.99], [-0.0, 11.42, 7.22], [-1.91, 5.69, 6.99], [1.91, 9.51, 9.74], [-0.0, 11.42, 9.85], [-1.91, 5.7, 9.74], [-3.82, 7.6, 9.85], [-0.0, 11.42, 12.56], [-1.91, 5.7, 12.56], [-3.82, 7.6, 12.56], [1.91, 9.51, 12.56], [-1.91, 5.7, 15.26], [-3.82, 7.61, 15.26], [1.91, 9.51, 15.26], [-0.0, 11.42, 15.26], [-3.82, 7.61, 17.96], [1.91, 9.52, 17.96], [-0.0, 11.43, 17.96], [-1.91, 5.7, 17.96], [1.91, 9.52, 20.66], [-0.0, 11.43, 20.66], [-1.91, 5.71, 20.66], [-3.82, 7.62, 20.66], [-0.0, 11.44, 23.36], [-1.91, 5.71, 23.36], [-3.82, 7.62, 23.36], [1.91, 9.53, 23.36], [-1.91, 5.72, 26.14], [-3.82, 7.62, 26.08], [1.91, 9.53, 26.14], [-0.0, 11.44, 26.08], [-0.01, 7.63, 28.68], [1.91, 9.53, 28.95], [0.0, 3.8, 28.68], [-1.9, 5.71, 28.95], [0.71, 7.62, 49.01], [0.69, 7.65, 48.05], [1.97, 6.37, 47.04], [2.49, 8.14, 46.01], [2.47, 8.15, 45.05], [0.7, 7.63, 44.43], [0.69, 7.64, 43.46], [1.97, 6.37, 42.44], [2.48, 8.14, 41.41], [2.47, 8.15, 40.45], [0.7, 7.63, 39.87], [0.69, 7.64, 38.9], [1.97, 6.37, 37.88], [2.48, 8.14, 36.85], [2.45, 8.16, 35.89], [0.67, 7.63, 35.27], [0.68, 7.65, 34.31], [1.97, 6.37, 33.27], [2.49, 8.13, 32.27], [2.33, 8.25, 31.33], [-0.05, 10.67, 49.01], [-0.08, 10.7, 48.05], [1.21, 9.42, 47.04], [-2.09, 3.56, 46.01], [-2.12, 3.58, 45.05], [-0.06, 10.68, 44.43], [-0.07, 10.7, 43.46], [1.2, 9.42, 42.44], [-2.1, 3.56, 41.41], [-2.11, 3.58, 40.45], [-0.06, 10.68, 39.87], [-0.07, 10.7, 38.9], [1.2, 9.42, 37.88], [-2.1, 3.56, 36.85], [-2.1, 3.56, 35.89], [-0.05, 10.72, 35.27], [-0.07, 10.71, 34.31], [1.21, 9.43, 33.27], [-2.09, 3.56, 32.26], [-2.06, 3.48, 31.31], [-1.58, 5.33, 49.01], [-1.6, 5.36, 48.05], [-0.32, 4.08, 47.04], [0.2, 5.85, 46.01], [0.18, 5.87, 45.05], [-1.59, 5.34, 44.43], [-1.6, 5.36, 43.46], [-0.32, 4.08, 42.44], [0.19, 5.85, 41.41], [0.18, 5.86, 40.45], [-1.59, 5.34, 39.87], [-1.6, 5.36, 38.9], [-0.32, 4.08, 37.88], [0.19, 5.85, 36.85], [0.19, 5.86, 35.89], [-1.56, 5.32, 35.25], [-1.59, 5.35, 34.3], [-0.32, 4.08, 33.23], [0.2, 5.86, 32.27], [0.26, 5.83, 31.31], [-3.11, 11.44, 49.01], [-3.13, 11.46, 48.05], [-1.85, 10.18, 47.04], [-1.33, 11.95, 46.01], [-1.35, 11.97, 45.05], [-3.12, 11.45, 44.43], [-3.13, 11.46, 43.46], [-1.85, 10.18, 42.44], [-1.34, 11.96, 41.41], [-1.35, 11.97, 40.45], [-3.12, 11.45, 39.87], [-3.13, 11.46, 38.9], [-1.85, 10.18, 37.88], [-1.34, 11.96, 36.85], [-1.37, 11.97, 35.89], [-3.15, 11.45, 35.27], [-3.14, 11.47, 34.31], [-1.85, 10.19, 33.27], [-1.33, 11.95, 32.27], [-1.49, 12.06, 31.33], [-4.63, 6.1, 49.01], [-4.66, 6.12, 48.05], [-3.38, 4.84, 47.04], [-2.86, 6.61, 46.01], [-2.88, 6.63, 45.05], [-4.65, 6.11, 44.43], [-4.66, 6.12, 43.46], [-3.38, 4.84, 42.44], [-2.86, 6.62, 41.41], [-2.88, 6.63, 40.45], [-4.65, 6.11, 39.87], [-4.66, 6.12, 38.9], [-3.38, 4.84, 37.88], [-2.86, 6.62, 36.85], [-2.85, 6.61, 35.89], [-4.6, 6.11, 35.26], [-4.65, 6.13, 34.3], [-3.38, 4.85, 33.23], [-2.86, 6.62, 32.25], [-2.71, 6.47, 31.31], [-2.34, 8.39, 49.01], [-2.37, 8.41, 48.05], [-1.09, 7.13, 47.04], [-0.57, 8.9, 46.01], [-0.59, 8.92, 45.05], [-2.35, 8.4, 44.43], [-2.37, 8.41, 43.46], [-1.09, 7.13, 42.44], [-0.57, 8.91, 41.41], [-0.58, 8.92, 40.45], [-2.35, 8.4, 39.87], [-2.37, 8.41, 38.9], [-1.09, 7.13, 37.88], [-0.57, 8.91, 36.85], [-0.59, 8.94, 35.89], [-2.35, 8.36, 35.26], [-2.37, 8.4, 34.3], [-1.08, 7.14, 33.24], [-0.56, 8.91, 32.27], [-0.69, 9.06, 31.34], [-3.87, 14.49, 49.01], [-3.9, 14.51, 48.05], [-2.61, 13.23, 47.04], [-5.91, 7.37, 46.01], [-5.94, 7.39, 45.05], [-3.88, 14.5, 44.43], [-3.89, 14.51, 43.46], [-2.62, 13.23, 42.44], [-5.92, 7.38, 41.41], [-5.93, 7.39, 40.45], [-3.88, 14.5, 39.87], [-3.89, 14.51, 38.9], [-2.62, 13.23, 37.88], [-5.92, 7.38, 36.85], [-5.92, 7.38, 35.89], [-3.87, 14.53, 35.27], [-3.89, 14.52, 34.31], [-2.61, 13.24, 33.27], [-5.91, 7.37, 32.26], [-5.88, 7.3, 31.31], [-5.4, 9.15, 49.01], [-5.42, 9.17, 48.05], [-4.14, 7.89, 47.04], [-3.62, 9.66, 46.01], [-3.64, 9.68, 45.05], [-5.41, 9.16, 44.43], [-5.42, 9.17, 43.46], [-4.14, 7.89, 42.44], [-3.63, 9.67, 41.41], [-3.64, 9.68, 40.45], [-5.41, 9.16, 39.87], [-5.42, 9.17, 38.9], [-4.14, 7.89, 37.88], [-3.63, 9.67, 36.85], [-3.63, 9.67, 35.89], [-5.38, 9.13, 35.25], [-5.41, 9.17, 34.3], [-4.14, 7.89, 33.23], [-3.62, 9.67, 32.27], [-3.56, 9.65, 31.31], [-0.81, 2.28, 49.01], [-0.84, 2.3, 48.05], [0.44, 1.02, 47.04], [0.96, 2.8, 46.01], [0.94, 2.81, 45.05], [-0.83, 2.29, 44.43], [-0.84, 2.3, 43.46], [0.44, 1.03, 42.44], [0.96, 2.8, 41.41], [0.94, 2.81, 40.45], [-0.83, 2.29, 39.87], [-0.84, 2.3, 38.9], [0.44, 1.03, 37.88], [0.96, 2.8, 36.85], [0.96, 2.79, 35.89], [-0.79, 2.29, 35.26], [-0.83, 2.31, 34.3], [0.44, 1.03, 33.24], [0.96, 2.8, 32.25], [1.11, 2.65, 31.31], [1.48, 4.57, 49.01], [1.45, 4.59, 48.05], [-4.9, 10.94, 47.04], [-4.39, 12.72, 46.01], [-4.41, 12.73, 45.05], [1.47, 4.58, 44.43], [1.45, 4.59, 43.46], [-4.91, 10.95, 42.44], [-4.39, 12.72, 41.41], [-4.4, 12.73, 40.45], [1.47, 4.58, 39.87], [1.45, 4.59, 38.9], [-4.91, 10.95, 37.88], [-4.39, 12.72, 36.85], [-4.41, 12.75, 35.89], [1.46, 4.55, 35.26], [1.45, 4.59, 34.3], [-4.9, 10.95, 33.24], [-4.38, 12.72, 32.27], [-4.51, 12.88, 31.34]], "relaxed_positions_A": [[-3.82, 15.24, 7.22], [-1.91, 9.51, 6.99], [-3.82, 11.42, 7.22], [-1.91, 13.32, 6.99], [-1.91, 9.51, 9.74], [-3.82, 11.42, 9.85], [-1.91, 13.33, 9.74], [-3.82, 15.23, 9.85], [-3.82, 11.42, 12.56], [-1.91, 13.32, 12.56], [-3.82, 15.23, 12.56], [-1.91, 9.51, 12.56], [-1.91, 13.33, 15.26], [-3.82, 15.24, 15.26], [-1.91, 9.51, 15.26], [-3.82, 11.42, 15.26], [-3.82, 15.24, 17.96], [-1.91, 9.52, 17.96], [-3.82, 11.43, 17.96], [-1.91, 13.33, 17.96], [-1.91, 9.52, 20.66], [-3.82, 11.43, 20.66], [-1.91, 13.34, 20.66], [-3.82, 15.25, 20.66], [-3.82, 11.44, 23.36], [-1.91, 13.34, 23.36], [-3.82, 15.25, 23.36], [-1.91, 9.53, 23.36], [-1.91, 13.32, 26.17], [-3.82, 15.24, 26.05], [-1.91, 9.5, 26.17], [-3.82, 11.42, 26.05], [-3.81, 7.65, 28.66], [-1.91, 9.55, 28.88], [-0.0, 11.48, 28.66], [-1.91, 13.36, 28.88], [-0.0, 7.61, 7.22], [-5.73, 9.51, 6.99], [-0.0, 3.79, 7.22], [1.91, 5.69, 6.99], [-5.73, 9.51, 9.74], [-0.0, 3.79, 9.85], [1.91, 5.7, 9.74], [-0.0, 7.6, 9.85], [0.0, 3.79, 12.56], [1.91, 5.7, 12.56], [0.0, 7.6, 12.56], [-5.73, 9.51, 12.56], [1.91, 5.7, 15.26], [0.0, 7.61, 15.26], [-5.73, 9.51, 15.26], [0.0, 3.79, 15.26], [0.0, 7.61, 17.96], [-5.73, 9.52, 17.96], [0.0, 3.8, 17.96], [1.91, 5.7, 17.96], [-5.73, 9.52, 20.66], [0.0, 3.8, 20.66], [1.91, 5.71, 20.66], [0.0, 7.62, 20.66], [0.0, 3.81, 23.36], [1.91, 5.71, 23.36], [0.0, 7.62, 23.36], [-5.73, 9.53, 23.36], [1.91, 5.69, 26.17], [-0.0, 7.61, 26.05], [-5.73, 9.5, 26.17], [0.0, 3.79, 26.05], [3.82, 7.66, 28.66], [-5.72, 9.53, 28.88], [-3.82, 11.48, 28.66], [1.91, 5.73, 28.88], [-3.82, 7.61, 7.22], [1.91, 9.51, 6.99], [-0.0, 11.42, 7.22], [-1.91, 5.69, 6.99], [1.91, 9.51, 9.74], [-0.0, 11.42, 9.85], [-1.91, 5.7, 9.74], [-3.82, 7.6, 9.85], [0.0, 11.42, 12.56], [-1.91, 5.7, 12.56], [-3.82, 7.6, 12.56], [1.91, 9.51, 12.56], [-1.91, 5.7, 15.26], [-3.82, 7.61, 15.26], [1.91, 9.51, 15.26], [0.0, 11.42, 15.26], [-3.82, 7.61, 17.96], [1.91, 9.52, 17.96], [0.0, 11.43, 17.96], [-1.91, 5.7, 17.96], [1.91, 9.52, 20.66], [0.0, 11.43, 20.66], [-1.91, 5.71, 20.66], [-3.82, 7.62, 20.66], [0.0, 11.44, 23.36], [-1.91, 5.71, 23.36], [-3.82, 7.62, 23.36], [1.91, 9.53, 23.36], [-1.91, 5.68, 26.17], [-3.82, 7.6, 26.05], [1.91, 9.5, 26.17], [-0.0, 11.42, 26.05], [-0.0, 7.66, 28.66], [1.91, 9.54, 28.88], [0.01, 3.83, 28.66], [-1.9, 5.72, 28.88], [0.72, 7.62, 48.99], [0.69, 7.64, 48.04], [1.97, 6.36, 47.03], [2.49, 8.14, 46.0], [2.47, 8.15, 45.04], [0.7, 7.63, 44.41], [0.69, 7.64, 43.45], [1.97, 6.37, 42.42], [2.49, 8.14, 41.4], [2.47, 8.15, 40.43], [0.7, 7.63, 39.86], [0.69, 7.64, 38.89], [1.97, 6.37, 37.87], [2.49, 8.14, 36.84], [2.45, 8.16, 35.88], [0.67, 7.63, 35.26], [0.68, 7.65, 34.3], [1.97, 6.37, 33.29], [2.49, 8.13, 32.25], [2.33, 8.25, 31.31], [-0.05, 10.67, 48.99], [-0.07, 10.7, 48.04], [1.21, 9.42, 47.03], [-2.09, 3.56, 46.0], [-2.11, 3.58, 45.04], [-0.06, 10.68, 44.41], [-0.07, 10.7, 43.45], [1.21, 9.42, 42.42], [-2.1, 3.56, 41.4], [-2.11, 3.57, 40.43], [-0.06, 10.68, 39.86], [-0.07, 10.7, 38.89], [1.21, 9.42, 37.87], [-2.1, 3.56, 36.84], [-2.1, 3.56, 35.88], [-0.05, 10.72, 35.26], [-0.07, 10.71, 34.3], [1.21, 9.42, 33.28], [-2.09, 3.56, 32.24], [-2.06, 3.49, 31.29], [-1.58, 5.33, 48.99], [-1.6, 5.36, 48.04], [-0.32, 4.08, 47.03], [0.2, 5.85, 46.0], [0.18, 5.86, 45.04], [-1.59, 5.34, 44.41], [-1.6, 5.35, 43.45], [-0.32, 4.08, 42.42], [0.19, 5.85, 41.4], [0.18, 5.86, 40.43], [-1.59, 5.34, 39.86], [-1.6, 5.35, 38.89], [-0.32, 4.08, 37.87], [0.19, 5.85, 36.84], [0.19, 5.86, 35.88], [-1.56, 5.32, 35.25], [-1.59, 5.35, 34.29], [-0.32, 4.07, 33.25], [0.2, 5.85, 32.25], [0.26, 5.83, 31.29], [-3.1, 11.44, 48.99], [-3.13, 11.46, 48.04], [-1.85, 10.18, 47.03], [-1.33, 11.95, 46.0], [-1.35, 11.97, 45.04], [-3.12, 11.45, 44.41], [-3.13, 11.46, 43.45], [-1.85, 10.18, 42.42], [-1.33, 11.96, 41.4], [-1.35, 11.97, 40.43], [-3.12, 11.45, 39.86], [-3.13, 11.46, 38.89], [-1.85, 10.18, 37.87], [-1.33, 11.96, 36.84], [-1.37, 11.98, 35.88], [-3.15, 11.45, 35.26], [-3.14, 11.46, 34.3], [-1.85, 10.18, 33.29], [-1.33, 11.95, 32.25], [-1.49, 12.06, 31.31], [-4.63, 6.1, 48.99], [-4.66, 6.12, 48.04], [-3.38, 4.84, 47.03], [-2.86, 6.61, 46.0], [-2.88, 6.63, 45.04], [-4.64, 6.11, 44.41], [-4.66, 6.12, 43.45], [-3.38, 4.84, 42.42], [-2.86, 6.62, 41.4], [-2.87, 6.63, 40.43], [-4.64, 6.11, 39.86], [-4.66, 6.12, 38.89], [-3.38, 4.84, 37.87], [-2.86, 6.62, 36.84], [-2.86, 6.61, 35.88], [-4.61, 6.11, 35.25], [-4.65, 6.12, 34.29], [-3.37, 4.84, 33.25], [-2.85, 6.61, 32.23], [-2.72, 6.48, 31.29], [-2.34, 8.38, 48.99], [-2.37, 8.41, 48.04], [-1.08, 7.13, 47.03], [-0.56, 8.9, 46.0], [-0.59, 8.92, 45.04], [-2.35, 8.39, 44.41], [-2.36, 8.41, 43.45], [-1.09, 7.13, 42.42], [-0.57, 8.9, 41.4], [-0.58, 8.92, 40.43], [-2.35, 8.39, 39.86], [-2.36, 8.41, 38.89], [-1.09, 7.13, 37.87], [-0.57, 8.9, 36.84], [-0.59, 8.94, 35.88], [-2.36, 8.36, 35.26], [-2.36, 8.4, 34.3], [-1.08, 7.13, 33.26], [-0.56, 8.91, 32.25], [-0.69, 9.06, 31.31], [-3.87, 14.49, 48.99], [-3.89, 14.51, 48.04], [-2.61, 13.23, 47.03], [-5.91, 7.37, 46.0], [-5.93, 7.39, 45.04], [-3.88, 14.5, 44.41], [-3.89, 14.51, 43.45], [-2.61, 13.23, 42.42], [-5.92, 7.38, 41.4], [-5.93, 7.39, 40.43], [-3.88, 14.5, 39.86], [-3.89, 14.51, 38.89], [-2.61, 13.23, 37.87], [-5.92, 7.38, 36.84], [-5.92, 7.38, 35.88], [-3.87, 14.53, 35.26], [-3.89, 14.52, 34.3], [-2.61, 13.24, 33.28], [-5.91, 7.37, 32.24], [-5.88, 7.31, 31.29], [-5.4, 9.15, 48.99], [-5.42, 9.17, 48.04], [-4.14, 7.89, 47.03], [-3.62, 9.66, 46.0], [-3.64, 9.68, 45.04], [-5.41, 9.16, 44.41], [-5.42, 9.17, 43.45], [-4.14, 7.89, 42.42], [-3.63, 9.67, 41.4], [-3.64, 9.68, 40.43], [-5.41, 9.16, 39.86], [-5.42, 9.17, 38.89], [-4.14, 7.89, 37.87], [-3.63, 9.67, 36.84], [-3.63, 9.67, 35.88], [-5.38, 9.13, 35.25], [-5.41, 9.16, 34.29], [-4.13, 7.89, 33.25], [-3.61, 9.67, 32.25], [-3.56, 9.65, 31.29], [-0.81, 2.28, 48.99], [-0.84, 2.3, 48.04], [0.44, 1.02, 47.03], [0.96, 2.8, 46.0], [0.94, 2.81, 45.04], [-0.82, 2.29, 44.41], [-0.84, 2.3, 43.45], [0.44, 1.03, 42.42], [0.96, 2.8, 41.4], [0.94, 2.81, 40.43], [-0.82, 2.29, 39.86], [-0.84, 2.3, 38.89], [0.44, 1.03, 37.87], [0.96, 2.8, 36.84], [0.96, 2.79, 35.88], [-0.79, 2.29, 35.25], [-0.83, 2.3, 34.29], [0.45, 1.03, 33.25], [0.97, 2.8, 32.23], [1.1, 2.66, 31.29], [1.48, 4.57, 48.99], [1.45, 4.59, 48.04], [-4.9, 10.94, 47.03], [-4.38, 12.71, 46.0], [-4.41, 12.73, 45.04], [1.47, 4.58, 44.41], [1.46, 4.59, 43.45], [-4.9, 10.94, 42.42], [-4.39, 12.72, 41.4], [-4.4, 12.73, 40.43], [1.47, 4.58, 39.86], [1.46, 4.59, 38.89], [-4.9, 10.94, 37.87], [-4.39, 12.72, 36.84], [-4.41, 12.75, 35.88], [1.46, 4.55, 35.26], [1.45, 4.58, 34.29], [-4.9, 10.95, 33.25], [-4.38, 12.72, 32.25], [-4.51, 12.88, 31.31]], "largest_force_eV_per_A": 0.039}, "run_times": ["structure search with the learned potential PET-MAD and D3 (308 atoms): 822 s on 16 vCPUs (AMD EPYC).", "r²SCAN+rVV10 potentials and edges of a bulk crystal in our DFT code, 2 runs (4 to 5 atoms): 3 to 10 s each on 16 vCPUs (AMD EPYC).", "HSE06 band edges of a bulk crystal in our DFT code, 2 runs (4 to 5 atoms): 7 to 18 s each on 16 vCPUs (AMD EPYC).", "r²SCAN+rVV10 relaxation of a slab in our DFT code, 3 runs (108 to 308 atoms): 252 to 2,115 s each on 16 vCPUs (AMD EPYC, Intel Xeon).", "r²SCAN+rVV10 single point of a slab in our DFT code (308 atoms): 486 s on 60 vCPUs (Intel Xeon).", "r²SCAN+rVV10 single point of a slab in our DFT code, 2 runs (108 to 200 atoms): 67 to 284 s each on 16 vCPUs (Intel Xeon)."]}